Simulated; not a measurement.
{"formula": "Rb2ZrSeS2", "space_group": "Cmcm", "property": "orbital make-up of the electronic states", "method": {"name": "r²SCAN+rVV10, with Löwdin's projections of the states", "program": "our DFT code", "known_error": "In our tests on 61 crystals, our DFT code and VASP agreed within 0.05 eV on a centre and 1 point on a share nine times in ten, but another choice of orbitals often changes a share by 10 to 60% of itself, and typically moves a centre by 0.1 eV, or by 0.3 for an early metal's d and 0.7 for a metal's p."}, "notes": ["Our DFT code projects the states on free atoms' orbitals, made orthogonal by Löwdin's method, and our own script averages over energy, so counts and shares are approximate.", "A shell's centre is the mean energy of the middle 80% of its filled states, over all its element's atoms, and its marks are the means around their 10% and 90% points. Its count includes its share of the bonds, so a formally empty shell has one too.", "Energies are from the valence-band top, and states are counted down to −17 eV. A shell may have gaps between its marks, so its centre is a mean and needn't be a level. Weight in a distant band can pull a mark far out, and the centre too.", "The shares of the highest filled and the lowest empty state are means over any states that are degenerate with them. Those within 0.3 eV can differ, since a flatter band nearby can outweigh that state.", "The rest of the states lies in shells that aren't named, such as most elements' outer s, or in no orbital, as between the atoms. Most metals' empty p shells aren't projected on, so their neighbours' counts and shares take in part of that weight.", "These states are calculated without spin–orbit coupling, which would split Rb 4p and Se 4p.", "The remaining notes are on the crystal's structure and ground state.", "The gap in r²SCAN+rVV10 is typically 20 to 30% too narrow, by our tests."], "structure": {"cell": {"a": 12.11, "b": 9.077, "c": 6.818}, "sites": [["Rb", "8g", 0.1601, 0.1713, 0.25], ["Zr", "4c", 0, 0.5812, 0.25], ["Se", "4c", 0, 0.8547, 0.25], ["S", "8e", 0.3586, 0, 0]], "relaxed_in": "r²SCAN+rVV10", "starting_structure": "a guess, made by putting other elements into another crystal's structure, and relaxing or resizing it with learned potentials"}, "values": {"filled_shells": {"Rb 4p": {"electrons_per_atom": 6.0, "centre_eV": -10.5, "lower_mark_eV": -10.9, "upper_mark_eV": -10.4}, "Zr 4d": {"electrons_per_atom": 2.7, "centre_eV": null, "lower_mark_eV": null, "upper_mark_eV": -1.1}, "Se 4p": {"electrons_per_atom": 4.9, "centre_eV": -1.12, "lower_mark_eV": -1.9, "upper_mark_eV": -0.5}, "S 3p": {"electrons_per_atom": 4.9, "centre_eV": -1.99, "lower_mark_eV": -3.2, "upper_mark_eV": -0.6}}, "shares_within_0.3_eV_of_the_valence_band_top_percent": {"Se 4p": 56, "S 3p": 40, "Zr 4d": 2, "the rest": 2}, "shares_within_0.3_eV_of_the_conduction_band_bottom_percent": {"Zr 4d": 75, "S 3p": 10, "Se 4p": 2, "the rest": 12}, "shares_of_the_highest_filled_state_percent": {"Se 4p": 56, "S 3p": 43, "the rest": 2}, "shares_of_the_lowest_empty_state_percent": {"Zr 4d": 76, "S 3p": 9, "Se 4p": 2, "the rest": 14}}, "ground_state": {"method": "r²SCAN+rVV10", "program": "our DFT code", "energy_above_hull_meV_per_atom": 0, "magnetic_order": "none"}, "notes_on_the_results": {"notes": ["Part of Zr 4d lies far down, among the s bands, which pull its lower mark down to −8.8 eV, and can pull its centre too, which comes out at −2.60 eV, so neither is given as a value.", "The highest energy at which Rb 4p holds most of the states is −10.14 eV, and the next band begins 6.35 eV above that.", "The remaining notes are on the crystal's structure and ground state.", "The crystal's relaxation began in space group C2/c with 12 atoms in the primitive cell, and ended within 0.03 Å of the higher symmetry of space group Cmcm."]}, "run_times": {"this_property": ["Our DFT code, r²SCAN+rVV10 single point with density of states (12 atoms, 4×4×4 k-mesh, 8×8×8 k-mesh for the density of states): 42 s on 16 vCPUs (Intel Xeon)."]}}